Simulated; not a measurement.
{"formula": "Y3Mg3CuGe2", "space_group": "P-62m", "property": "plasma frequency and Fermi velocity", "method": {"name": "r²SCAN", "program": "The DFT code and BoltzTraP2 26.3.1", "known_error": "In our tests on 28 metals, its plasma frequencies missed the measured ones by 13% in the median and were mostly too high, most of all in the magnets Fe and FeSn, at 1.7 and 2.6 times the measured."}, "notes": ["BoltzTraP2 interpolated the bands from 1430 irreducible k-points. The sums over the Fermi surface are at 300 K, without spin–orbit coupling. The plasma frequency is Drude's, unscreened. All electrons are taken to have one mean free path λ, which isn't calculated. Correlations that make electrons heavier are left out."], "caution": "Some of these results are doubtful; see the notes after them.", "values": {"plasma_frequency_eV": 1.36, "rms_fermi_velocity_1e5_m_per_s": 2.92, "resistivity_times_mean_free_path_1e-16_ohm_m2": 87.1, "lowest_plasma_frequency_eV": 0.98, "highest_plasma_frequency_eV": 1.9, "resistivity_times_mean_free_path_along_best_axis_1e-16_ohm_m2": 49.4, "resistivity_times_mean_free_path_along_worst_axis_1e-16_ohm_m2": 141}, "structure": {"cell": {"a": 7.219, "c": 4.284}, "sites": [["Y", "3f", 0.4137, 0, 0], ["Mg", "3g", 0.7594, 0, 0.5], ["Cu", "1a", 0, 0, 0], ["Ge", "2d", "1/3", "2/3", 0.5]], "relaxed_in": "r²SCAN", "starting_structure": "a guess, made by putting other elements into another crystal's structure, and relaxing or resizing it with learned potentials"}, "ground_state": {"method": "r²SCAN", "program": "dft", "energy_above_hull_meV_per_atom": 0, "magnetic_order": "none"}, "notes_on_the_results": {"notes": ["The plasma frequency is 0.98 eV in the ab plane and 1.90 along c, with a root mean square of 1.36. On their own k-mesh, these sums have 0.18 states per eV and atom at the Fermi level.", "The resistivity times λ is 141 × 10⁻¹⁶ Ω m² in the ab plane and 49.4 along c, with a harmonic mean of 87.1.", "In this method it has few carriers, whose number rests on a slight overlap of the bands, so these figures are only rough."]}, "run_times": {"this_property": ["r²SCAN single point with band energies, 2 runs (9 atoms, 324 k-points): 24 s (bands at 48 k-points) and 35 s (bands at 96 k-points) on 4 vCPUs (AMD EPYC).", "r²SCAN single point with band energies, 7 runs (9 atoms, 324 k-points): from 17 s (bands at 252 k-points) to 50 s (bands at 1,430 k-points) on 16 vCPUs (AMD EPYC), summing to 2.8 min.", "BoltzTraP2, band interpolation and Boltzmann transport, 5 runs (9 atoms, 6 bands): from 3 s (48 irreducible k-points) to 20 s (1,430 irreducible k-points) on 4 vCPUs (AMD EPYC), summing to 37 s.", "Together these used 51 vCPU-minutes."]}}